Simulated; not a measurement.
{"title": "He dissolved in TiC, between its sites and at its vacancies", "series": ["He in conducting carbides, at vacancies", "He in conducting carbides, between the sites", "Light impurities in TiC, at C vacancies", "Light impurities in TiC, at Ti vacancies", "Light impurities in TiC, between the sites"], "method": "Plane-wave PAW DFT in VASP 6.6.1, in a neutral periodic cell of the ideal crystal, of fixed size, with no spin–orbit coupling. The supercells have no spin, though PBEsol tested the guest's main structures for a moment. The learned potentials PET-MAD-S 1.6 and PET-OMAD-S 1.0 proposed structures and shaped the optimiser's steps, and give none of the values. r²SCAN relaxed them with quicker settings: a coarse 2×2×2 k-mesh, a smearing of 0.2 eV, a cutoff of 400 eV, and softer PAW datasets, some with fewer semicore shells. Those also gave the guest's force constants, by central differences with the host held still. Its final energies are single points at 500 eV, with the recommended or harder datasets, on a 5×5×5 mesh in the coarse mesh's density (Harris's energy), extrapolated from a smearing of 0.1 eV to none. For those each structure was given any symmetry that it had within 0.1 Å, and stretched to those datasets' lattice, which was relaxed at 800 eV. r²SCAN+rVV10, PBEsol and RPBE gave single points at those structures on the coarse mesh, stretched to each one's own lattice (for r²SCAN+rVV10 only to first order, by the pressure), and take r²SCAN's correction for the mesh and its force constants. Each relaxed its own gases and elements.", "search": "Each potential relaxed the guest from starts all over the crystal and within 2.8 Å of each vacancy, and shook the lowest forms. Forms with a neighbour of another element in the vacancy, and the guest at that neighbour's site, were also sought. r²SCAN screened the unlike low ones by single points, and relaxed the likeliest. A lower form can be missed, and the guest meets no other defect or guest. Twenty random cases were searched again, harder and from another seed but with the same potentials. They gave no lower interstitial, and one trap that was 0.04 eV lower. ", "definitions": "A solution energy is that of putting one guest atom in the crystal, in the lowest form found, and is positive where that costs energy. It's static unless it has the zero-point energies, of the guest and the gas alone. At a vacancy the guest may take the empty site or lie beside it, and the removed atom joins its own pure element (diamond; hexagonal close-packed Ti), so those energies are lower in a crystal that is poor in that element, and the sites are not for one equilibrium. A binding energy is that gained when an interstitial guest meets a vacancy that is already there. A solubility is the guests per host atom in equilibrium with 1 bar of each named gas, for an ideal gas and guests that don't meet. Above about −2 it only says how far the guest's activity must fall for the solution to be dilute, and any compound that the guest forms with the host would cap it. Values at a temperature count the guest's own harmonic vibrations and its equivalent places, but not the host's vibrations, expansion, melting or changes of phase, which can be worth a decade or two. A relaxation volume is the defect's swelling of the crystal at a fixed shape: the rise in the cell's pressure times its volume, over the bulk modulus for an even scaling of the perfect crystal. A free crystal's can differ much where the crystal is anisotropic or its atoms shift under pressure, and a small one even in sign. The strain energy is roughly what the even swelling would release, and hasn't been taken off.", "known_errors": "We found no sound measurement for this sort of guest and host, so these values are unchecked. In tests, a still finer mesh moved solution and binding energies by up to 0.07 eV (6%) in eight cases, harder datasets at 600 eV by up to 0.04 eV (1%) in six, and a self-consistent density moved five solution energies by up to 0.03 eV (1%). Seventeen metals' vacancies were within 3% of a second program's. The fine mesh's own correction can be 0.6 eV (20 to 60%), so the other methods, which borrow it, aren't wholly independent. The cell's size wasn't tested. Relaxation volumes come from the coarse mesh, and were up to 12% off for five interstitials, and probably about 20% for copper's vacancy, though one doubtful test gave 50%.", "host": {"name": "TiC", "structure": "rock salt", "space_group": "Fm-3m (225)", "r²SCAN lattice constants, Å": [4.333, 4.333, 4.333], "r²SCAN bulk modulus, under a uniform stretch with no relaxation, GPa": 262, "supercell": "128 sites, about 12 Å or more from their images", "formation energy, eV per atom": {"r²SCAN": -1.03, "r²SCAN+rVV10": -1.05, "PBEsol": -0.92, "RPBE": -0.87}, "r²SCAN mean Bader charges, e": {"Ti": 1.76, "C": -1.76}}, "forms": {"as an interstitial": {"solution energy, eV": {"from He gas": {"static": {"r²SCAN": 4.91, "r²SCAN+rVV10": 5.02, "PBEsol": 4.49, "RPBE": 4.57}, "with zero-point energies": {"r²SCAN": 4.99, "r²SCAN+rVV10": 5.1, "PBEsol": 4.56, "RPBE": 4.65}}}, "agreement": "r²SCAN, r²SCAN+rVV10, PBEsol and RPBE put the static solution energy from He gas from 4.49 to 5.02 eV, a spread of 11% of r²SCAN's value.", "log₁₀ of the solubility in this form": {"under He": {"100 °C": {"r²SCAN": -71.7, "r²SCAN+rVV10": -73.2, "PBEsol": -66.3, "RPBE": -67.1}, "400 °C": {"r²SCAN": -41.9, "r²SCAN+rVV10": -42.7, "PBEsol": -38.9, "RPBE": -39.3}, "800 °C": {"r²SCAN": -28.0, "r²SCAN+rVV10": -28.5, "PBEsol": -26.2, "RPBE": -26.4}}}, "r²SCAN's lowest form": {"form": "The guest is on a site of C, 0.51 Å from its centre. An atom of C (2.5 Å from the guest) lies off the sites, or shares one.", "guest's nearest atoms' distances, Å": {"Ti": [2.1, 2.1, 2.13, 2.66, 2.66, 2.73], "C": [2.46, 2.63, 2.65, 2.65]}, "guest's Bader charge, e": -0.11, "guest's Bader volume, Å³": 5.2, "quanta of the guest's vibrations, meV": [43, 45, 67], "relaxation volume, Å³": 10.1, "strain energy of the fixed cell, eV": 0.06, "atoms around the guest (x y z from it, Å)": "Ti -0.28 -0.29 -2.06; Ti -0.28 2.06 0.29; Ti 2.08 -0.31 0.31; C -1.65 -1.29 1.29; C -0.27 1.85 -1.85; C 1.88 1.85 0.30; C 1.88 -0.30 -1.85; Ti -0.22 -2.63 0.35; Ti -0.22 -0.35 2.63; Ti -2.72 -0.11 0.11; C -0.27 1.82 2.44; C -0.27 -2.44 -1.82; C -2.44 -0.28 -1.90; C -2.44 1.90 0.28; C 1.88 -0.31 2.45; C 1.88 -2.45 0.31; Ti 1.90 1.86 -1.86; C -2.37 -2.30 0.43; C -2.37 -0.43 2.30"}, "other low forms": [{"static energy over that form, eV": {"r²SCAN": 0.08, "r²SCAN+rVV10": 0.08, "PBEsol": -0.05, "RPBE": 0.03}, "in r²SCAN": {"form": "The guest is on a site of C, 0.43 Å from its centre. An atom of C (2.5 Å from the guest) lies off the sites, or shares one.", "guest's nearest atoms' distances, Å": {"Ti": [2.14, 2.14, 2.14, 2.62, 2.62, 2.62], "C": [2.51, 2.71, 2.71, 2.71]}, "guest's Bader charge, e": -0.12, "guest's Bader volume, Å³": 5.4, "quanta of the guest's vibrations, meV": [42, 42, 60], "relaxation volume, Å³": 9.2, "strain energy of the fixed cell, eV": 0.05, "atoms around the guest (x y z from it, Å)": "Ti -0.24 -0.24 -2.11; Ti -0.24 2.11 0.24; Ti 2.11 -0.24 0.24; C -1.45 -1.45 1.45; Ti -2.61 -0.16 0.16; Ti -0.16 -2.61 0.16; Ti -0.16 -0.16 2.61; C 1.91 1.91 0.24; C 1.91 -0.24 -1.91; C -0.24 1.91 -1.91; C -0.24 1.91 2.40; C -0.24 -2.40 -1.91; C 1.91 -0.24 2.40; C 1.91 -2.40 0.24; C -2.40 -0.24 -1.91; C -2.40 1.91 0.24; C -2.32 -2.32 0.39; C -2.32 -0.39 2.32; C -0.39 -2.32 2.32; Ti 1.92 1.92 -1.92"}}]}, "at the C vacancy": {"lone vacancy's formation energy, eV": {"r²SCAN": 0.85, "r²SCAN+rVV10": 0.93, "PBEsol": 0.69, "RPBE": 0.52}, "solution energy, with the making of the vacancy, eV": {"from He gas": {"static": {"r²SCAN": 2.77, "r²SCAN+rVV10": 2.86, "PBEsol": 2.57, "RPBE": 2.56}, "with zero-point energies": {"r²SCAN": 2.82, "r²SCAN+rVV10": 2.91, "PBEsol": 2.62, "RPBE": 2.62}}}, "binding energy, eV": {"static": {"r²SCAN": 3.0, "r²SCAN+rVV10": 3.09, "PBEsol": 2.61, "RPBE": 2.54}, "with zero-point energies": {"r²SCAN": 3.02, "r²SCAN+rVV10": 3.11, "PBEsol": 2.63, "RPBE": 2.56}}, "agreement": "r²SCAN, r²SCAN+rVV10, PBEsol and RPBE put the static binding energy from 2.54 to 3.09 eV, a spread of 18% of r²SCAN's value.", "log₁₀ of the vacancies per host atom that would trap half of the guests": {"100 °C": {"r²SCAN": -39.9, "r²SCAN+rVV10": -41.2, "PBEsol": -35.0, "RPBE": -33.6}, "400 °C": {"r²SCAN": -21.8, "r²SCAN+rVV10": -22.5, "PBEsol": -19.1, "RPBE": -18.3}, "800 °C": {"r²SCAN": -13.4, "r²SCAN+rVV10": -13.8, "PBEsol": -11.7, "RPBE": -11.2}}, "in r²SCAN": {"form": "The guest is on a site of C, 0.0 Å from its centre.", "guest's nearest atoms' distances, Å": {"Ti": [2.35, 2.35, 2.35, 2.35, 2.35, 2.35], "C": [3.04, 3.04, 3.04, 3.04, 3.04, 3.04, 3.04, 3.04, 3.04, 3.04, 3.04, 3.04]}, "guest's Bader charge, e": -0.12, "guest's Bader volume, Å³": 5.8, "quanta of the guest's vibrations, meV": [35, 35, 35], "relaxation volume, Å³": 4.1, "strain energy of the fixed cell, eV": 0.01, "atoms around the guest (x y z from it, Å)": "Ti -2.35 0.00 0.00; Ti 0.00 -2.35 0.00; Ti 0.00 0.00 2.35; Ti 0.00 0.00 -2.35; Ti 0.00 2.35 0.00; Ti 2.35 0.00 0.00; C 0.00 2.15 2.15; C 0.00 -2.15 -2.15; C 2.15 0.00 2.15; C 2.15 -2.15 0.00; C -2.15 0.00 -2.15; C -2.15 2.15 0.00; C 2.15 2.15 0.00; C 2.15 0.00 -2.15; C 0.00 2.15 -2.15; C -2.15 -2.15 0.00; C -2.15 0.00 2.15; C 0.00 -2.15 2.15"}}, "at the Ti vacancy": {"lone vacancy's formation energy, eV": {"r²SCAN": 6.5, "r²SCAN+rVV10": 6.71, "PBEsol": 5.8, "RPBE": 5.32}, "solution energy, with the making of the vacancy, eV": {"from He gas": {"static": {"r²SCAN": 8.15, "r²SCAN+rVV10": 8.35, "PBEsol": 7.38, "RPBE": 7.07}, "with zero-point energies": {"r²SCAN": 8.2, "r²SCAN+rVV10": 8.41, "PBEsol": 7.44, "RPBE": 7.13}}}, "binding energy, eV": {"static": {"r²SCAN": 3.26, "r²SCAN+rVV10": 3.37, "PBEsol": 2.91, "RPBE": 2.83}, "with zero-point energies": {"r²SCAN": 3.29, "r²SCAN+rVV10": 3.4, "PBEsol": 2.92, "RPBE": 2.85}}, "agreement": "r²SCAN, r²SCAN+rVV10, PBEsol and RPBE put the static binding energy from 2.83 to 3.37 eV, a spread of 17% of r²SCAN's value.", "log₁₀ of the vacancies per host atom that would trap half of the guests": {"100 °C": {"r²SCAN": -43.8, "r²SCAN+rVV10": -45.3, "PBEsol": -39.2, "RPBE": -37.9}, "400 °C": {"r²SCAN": -24.1, "r²SCAN+rVV10": -24.9, "PBEsol": -21.6, "RPBE": -20.8}, "800 °C": {"r²SCAN": -15.0, "r²SCAN+rVV10": -15.5, "PBEsol": -13.4, "RPBE": -12.9}}, "the lone vacancy, in r²SCAN": "Its lowest form found isn't the plain one. Sites with no atom of their own within 0.7 Å: Ti (0.0 Å from the emptied site), C (2.2 Å from the emptied site), C (2.2 Å from the emptied site). An atom of C (0.8 Å from the emptied site) lies off the sites, or shares one. An atom of C (0.8 Å from the emptied site) lies off the sites, or shares one.", "in r²SCAN": {"form": "The guest is on a site of C, 0.01 Å from its centre. Sites with no atom of their own within 0.7 Å: Ti (2.2 Å from the guest), C (4.3 Å from the guest). An atom of C (2.4 Å from the guest) lies off the sites, or shares one. An atom of C (2.4 Å from the guest) lies off the sites, or shares one.", "guest's nearest atoms' distances, Å": {"Ti": [2.35, 2.35, 2.35, 2.35, 2.37], "C": [2.44, 2.44, 2.9, 2.9, 2.9, 2.9, 3.01, 3.01, 3.03, 3.04, 3.05, 3.05, 3.05, 3.05]}, "guest's Bader charge, e": -0.1, "guest's Bader volume, Å³": 5.8, "quanta of the guest's vibrations, meV": [28, 32, 49], "relaxation volume, Å³": 1.4, "strain energy of the fixed cell, eV": 0.0, "atoms around the guest (x y z from it, Å)": "Ti -0.01 -2.35 -0.03; Ti -2.35 -0.01 -0.03; Ti 2.35 0.01 -0.03; Ti 0.01 2.35 -0.03; Ti 0.00 0.00 -2.37; C -0.53 -0.53 2.33; C 0.53 0.53 2.33; C 1.94 0.05 2.16; C 0.05 1.94 2.16; C -0.05 -1.94 2.16; C -1.94 -0.05 2.16; C 2.13 -2.13 0.00; C -2.13 2.13 0.00; C 2.15 2.15 -0.01; C -2.15 -2.15 -0.01; C -2.15 0.00 -2.16; C 0.00 -2.15 -2.16; C 0.00 2.15 -2.16; C 2.15 0.00 -2.16"}}}, "run_times": ["a perfect crystal, relaxed in r²SCAN in VASP, 4 runs (2 atoms): 58 to 251 s each on 32 vCPUs (AMD EPYC).", "a perfect crystal, relaxed in PBEsol in VASP, 3 runs (2 atoms): 49 to 151 s each on 32 vCPUs (AMD EPYC, Intel Xeon).", "a perfect crystal, relaxed in RPBE in VASP, 3 runs (2 atoms): 35 to 138 s each on 32 vCPUs (AMD EPYC, Intel Xeon).", "a perfect crystal, relaxed in r²SCAN+rVV10 in VASP, 3 runs (2 atoms): 68 to 262 s each on 32 vCPUs (AMD EPYC, Intel Xeon).", "a reference gas, relaxed in r²SCAN in VASP, with its vibrations (1 atoms): 48 s on 16 vCPUs (AMD EPYC).", "a reference gas, relaxed in PBEsol in VASP, with its vibrations (1 atoms): 33 s on 16 vCPUs (AMD EPYC).", "a reference gas, relaxed in RPBE in VASP, with its vibrations (1 atoms): 43 s on 16 vCPUs (AMD EPYC).", "a reference gas, relaxed in r²SCAN+rVV10 in VASP, with its vibrations (1 atoms): 65 s on 16 vCPUs (AMD EPYC).", "single points in r²SCAN and r²SCAN+rVV10 in VASP, with Bader charges by critic2, and r²SCAN's levels on the fine mesh, 8 runs (127 to 129 atoms): 2,370 to 7,783 s each on 32 vCPUs (AMD EPYC).", "a PBEsol single point in VASP, on the coarse mesh, 8 runs (127 to 129 atoms): 646 to 1,199 s each on 16 vCPUs (AMD EPYC).", "a RPBE single point in VASP, on the coarse mesh, 8 runs (127 to 129 atoms): 756 to 1,114 s each on 16 vCPUs (AMD EPYC, Intel Xeon).", "a search for forms and paths with the learned potential PET-MAD-S 1.6, which only proposes structures (129 atoms): 1,364 s on 8 vCPUs (AMD EPYC).", "a search for forms and paths with the learned potential PET-OMAD-S 1.0, which only proposes structures (129 atoms): 1,057 s on 8 vCPUs (AMD EPYC).", "the choice of the next runs, with any further paths from the learned potential PET-MAD-S 1.6, 3 runs: 2 to 3 s each on 4 vCPUs (Intel Xeon).", "a r²SCAN single point in VASP, to screen a proposed structure, 21 runs (127 to 129 atoms): 460 to 1,053 s each on 16 vCPUs (AMD EPYC, Intel Xeon).", "a r²SCAN relaxation in VASP, with the guest's force constants, 4 runs (128 to 129 atoms): 1,393 to 2,901 s each on 32 vCPUs (AMD EPYC).", "a r²SCAN search for a saddle in VASP, with the guest's force constants and a descent to its ends (129 atoms): 2,373 s on 32 vCPUs (AMD EPYC).", "PBEsol single points in VASP, with and without spin, 4 runs (128 to 129 atoms): 1,447 to 1,649 s each on 16 vCPUs (AMD EPYC).", "a search for single sites' forms with the learned potential PET-MAD-S 1.6, which only proposes structures, 2 runs (127 atoms): 496 to 520 s each on 4 vCPUs (AMD EPYC).", "a search for single sites' forms with the learned potential PET-OMat-S 1.0, which only proposes structures, 2 runs (127 atoms): 304 to 370 s each on 4 vCPUs (AMD EPYC).", "a r²SCAN relaxation in VASP, 2 runs (127 atoms): 1,000 to 1,546 s each on 32 vCPUs (AMD EPYC, Intel Xeon).", "a search for the guest's forms at a vacancy with the learned potential PET-MAD-S 1.6, which only proposes structures, 4 runs (128 atoms): 168 to 297 s each on 8 vCPUs (AMD EPYC, Intel Xeon).", "a search for the guest's forms at a vacancy with the learned potential PET-OMAD-S 1.0, which only proposes structures, 2 runs (128 atoms): 181 to 221 s each on 8 vCPUs (AMD EPYC)."]}